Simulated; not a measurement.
{"reaction": "AlH(CH3)2 + HBr → AlH(CH3)Br + CH4", "what": "Protolysis in the gas: the Br of HBr takes the place of CH3 on Al, and that leaves with its H.", "about": "One reaction of two uncharged molecules in the gas. The first is a precursor for atomic layer or chemical vapour deposition, a fragment of one or the product of its earlier exchanges, and the other a co-reactant, etchant, by-product or radical that it may meet. Such reactions run where doses overlap, and are only analogues of those on a surface. The reaction was listed by rule, so the same pair may react faster in another way, and its molecules may never have been made. Each is taken as a monomer, though some, such as BH3 and many of Al's, dimerise. Formulas show which atoms are joined, and no multiple bonds.", "method": {"program": "PySCF 2.15.1, in Gaussian basis sets with density fitting. Elements beyond Kr have scalar-relativistic core potentials, and lighter ones no relativity.", "search": "The learned potential OrbMol-v2 searched each molecule's shapes, conformers and spins. It sought the path from random guesses with the bonds half made, and by drawing the free molecules together, and followed each saddle down on both sides. Isomers of one complex are taken to interconvert freely.", "structures": "The lowest few forms of each molecule and the lowest path's saddles were relaxed in ωB97X-D3(BJ), in def2-TZVP with def2-SVP on C and H. So were that path's intermediates, and the reactants' complex and the deepest one where the potential binds them by over 34 kJ/mol, in one whole spin. That functional also gave the harmonic vibrations (by finite differences), the dipoles, the Mayer bond orders and the Hirshfeld charges, whose free atoms are spherical, spin-restricted Hartree–Fock ones.", "energies": "Single points on those structures in def2-TZVPD, with no counterpoise correction. ωB97M-V is the main method, and each molecule has the spin that is lowest in it. Open shells are unrestricted, and so is a singlet saddle, pair's complex or molecule with a partly filled d shell, where ωB97X-D3(BJ) finds that lower. Those states were tested for stability only in that functional, from which the others start. The d⁰ molecules of Cr, Ru and Os were tested too, unless a doubt says otherwise, but are taken as open shells only where all four functionals prefer that by 8 kJ/mol or more, since exact exchange favours it. Other singlet molecules are restricted and untested. r²SCAN has no exact exchange, and usually puts barriers too low. Spin–orbit coupling is left out, but for the levels of free O, OH and halogen atoms, which are from separate first-order PBE0 runs in our DFT code.", "CCSD(T)": "On restricted Hartree–Fock orbitals with a frozen core, in def2-TZVPP, plus MP2's change on going to def2-QZVPP. It isn't extrapolated to a complete basis. Transition metals' outer s and p shells, and the d shells of Ga to Br and In to I, are correlated in these valence bases with no counterpoise correction, which overbinds their saddles and complexes (by up to 26 kJ/mol, or 39%, in a few tests in MP2).", "thermal_terms": "Ideal gases at 1 bar, of rigid rotors with unscaled harmonic vibrations, each in one conformer. The entropy of modes under about 100 cm⁻¹ is damped by Grimme's formula. All the methods share these terms.", "rates": "Transition-state theory from the free reactants over each saddle, with Eckart's tunnelling. That is in series with their meeting, as hard spheres 5 Å across, and with the products' parting, by detailed balance with such a meeting (or for a single product, with its falling apart at kT/h). They're forward rates, in the limit of high pressure, with any complex in a steady state. An error of 10 kJ/mol changes one eightfold at 300 °C. The shared entropies' error can be tenfold too, and isn't in the spread."}, "known_errors": ["Against measurements on small molecules, ωB97M-V missed three of our five marks. Its reaction enthalpies are off by 7 kJ/mol on average (8%) in 27 cases with no transition metal, which passed, and by 20 (24%) in 14 with one, which missed. Its 16 rates of abstraction are off threefold on average, which passed. Its 12 other rates are off twentyfold, and their changes between like cases by 106%, which missed. The worst are its only two of transition metals: Ti(NMe2)4 with NH3 is ten million times too slow, for no known reason, and Fe(CO)4 with H2, which changes spin, 20,000 times too fast. Its 20 activation energies are off by 7 kJ/mol (42%), which missed. In that order CCSD(T), which lacks that Ti case, is off by 6%, 16%, elevenfold, eightfold and 21%. Four more cases have no calculated rate. Nearly all the rates are of silanes and germanes, and none is of Mo, W, Ru, Rh or Ir, nor of an exchange between centres, a silylation, an addition to an oxo or a transfer of O.", "In 47 random cases with a rate, most of them small, a separate search from other random starts gave one over ten times higher in 1 (2%), by 300,000 times, and over ten times lower in 2.", "DFT refines only the potential's lowest saddle for a stage, unless that fails. "], "molecules": {"AlH(CH3)2": {"spin": "singlet", "reacting_bonds": ["Al–C 1.95 Å, order 1.06"], "charges_e": ["Al +0.55"], "dipole_D": 0.75, "symmetry_number": 2}, "HBr": {"spin": "singlet", "reacting_bonds": ["H–Br 1.42 Å, order 0.99"], "dipole_D": 0.95, "symmetry_number": 1}, "AlH(CH3)Br": {"spin": "singlet", "reacting_bonds": ["Al–Br 2.26 Å, order 1.15"], "charges_e": ["Al +0.52"], "dipole_D": 1.99, "symmetry_number": 1}, "CH4": {"spin": "singlet", "reacting_bonds": ["H–C 1.10 Å, order 1.00"], "dipole_D": 0.0, "symmetry_number": 12}}, "reaction_enthalpy_at_298_K_kJ_mol": {"ωB97M-V": -167.3, "PW6B95-D3(BJ)": -171.8, "PBE0-D3(BJ)": -168.6, "r²SCAN-D4": -171.8, "CCSD(T)": -169.5, "range": "4.5 kJ/mol, 3% of their mean size", "signs": "agree"}, "of_which_zero_point_kJ_mol": 12.8, "reaction_entropy_at_298_K_J_mol_K": -9.1, "ωB97M-V_reaction_free_energy_at_1_bar_kJ_mol": {"100 °C": -164.1, "200 °C": -163.3, "300 °C": -162.4, "400 °C": -161.3}, "paths": [{"whole_spin": "singlet", "tries": 192, "path": "The lowest found. A lower one may exist.", "stages": [{"saddle_between": "the reactants' complex and the products' complex, by descents in DFT", "imaginary_mode_cm-1": "555i", "enthalpy_over_the_free_reactants_at_298_K_kJ_mol": {"ωB97M-V": 0.7, "PW6B95-D3(BJ)": -6.0, "PBE0-D3(BJ)": -15.7, "r²SCAN-D4": -20.4, "CCSD(T)": 1.8, "range": "22.2 kJ/mol, 249% of their mean size", "signs": "too near zero to tell"}, "of_which_zero_point_kJ_mol": 3.7, "entropy_at_298_K_J_mol_K": -142.1, "parting": ["Al–C 2.03 Å, order 0.85", "H–Br 1.54 Å, order 0.68"], "forming": ["Al–Br 2.66 Å, order 0.39", "H–C 1.72 Å, order 0.18"], "charge_on_the_first_reactants_atoms_e": -0.06, "structure_Å": "Al 0.00 0.00 0.00; C -0.14 2.01 -0.26; H -0.58 2.64 0.52; H -0.92 1.92 -1.04; H 0.70 2.54 -0.74; C 1.02 -0.94 -1.36; H 1.94 -0.40 -1.64; H 1.32 -1.95 -1.02; H 0.43 -1.07 -2.28; H -1.20 -0.61 0.83; Br 1.80 0.57 1.88; H 0.96 1.46 0.94"}]}], "rates": {"°C": [100, 200, 300, 400], "log10_rate_constant_cm3_per_molecule_and_s": {"ωB97M-V": [-13.8, -13.6, -13.5, -13.3], "PW6B95-D3(BJ)": [-13.0, -12.9, -12.9, -12.8], "PBE0-D3(BJ)": [-11.6, -11.9, -12.0, -12.1], "r²SCAN-D4": [-11.0, -11.4, -11.6, -11.7], "CCSD(T)": [-14.0, -13.8, -13.6, -13.4], "range": [3.0, 2.4, 2.0, 1.7]}, "ωB97M-V_log10_chance_per_collision": [-4.4, -4.3, -4.1, -4.0], "ωB97M-V_limited_at_300_°C_by": "a saddle", "ωB97M-V_tunnelling_factor_at_the_highest_saddle": [1.2, 1.1, 1.1, 1.0]}, "run_times": ["search over shapes, conformers and spins, with the learned potential OrbMol-v2, 4 runs (2 to 10 atoms): 9 to 19 s each on 4 vCPUs (AMD EPYC, Intel Xeon).", "ωB97X-D3(BJ) relaxations and vibrations, and single points in four functionals, in PySCF, 4 runs (2 to 10 atoms): 10 to 110 s each on 4 vCPUs (AMD EPYC).", "search for a reaction's path, with the learned potential OrbMol-v2, 2 runs (12 atoms): 197 to 505 s each on 16 vCPUs (AMD EPYC).", "ωB97X-D3(BJ) saddle search and vibrations, and single points in four functionals, in PySCF (12 atoms): 628 s on 8 vCPUs (AMD EPYC).", "CCSD(T) in a triple-zeta basis, and MP2 in that and a quadruple-zeta one, in PySCF, 2 runs (7 to 12 atoms): 59 to 580 s each on 8 vCPUs (AMD EPYC).", "CCSD(T) in a triple-zeta basis, and MP2 in that and a quadruple-zeta one, in PySCF, 3 runs (2 to 10 atoms): 6 to 158 s each on 4 vCPUs (AMD EPYC)."]}